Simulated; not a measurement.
{"material": "Fdd2 Ba₃P₄(110) on R-3m CuGaO₂(01-12)", "family": "junctions of semiconductors and insulators", "design": {"substrate": "CuGaO2", "film": "Ba3P4", "fit": 1}, "method": "One abrupt interface between two stoichiometric slabs in vacuum, at 0 K, with the film strained to the substrate. Indices are on the axes of each space group's standard setting. Each crystal was relaxed beforehand in r²SCAN+rVV10 in VASP. The learned potential PET-MAD ranked its faces and endings, and with D3 chose the arrangement, and but for magnetic metals and some other magnets set the film's thinning and inner displacements and each slab's far face, which DFT holds as they are. r²SCAN+rVV10 in our DFT code (PAW, 480 eV, dipole correction) relaxed up to 6 Å on each side of the interface, and the same atoms of each slab alone, for up to three pairs of endings. The values are those of the pair with the highest work of separation less the cost of its two cuts, which is the potential's less what the bare slabs gain in DFT. Band edges are those of the unstrained bulk crystals in HSE06, plus any spin–orbit shift from r²SCAN in VASP, lined up by the atoms' potentials in each slab's middle, and followed to the interface along any field there.", "check_against_measurements": {"summary": "The valence offsets were compared with published measurements on 103 pairs, whatever face was measured, and the conduction offsets on 40, many of them derived from measured gaps. They were 0.91 and 0.93 eV off (root mean square). Half of the valence offsets were within 0.38 eV, but 19 missed by over 1 eV, and the worst by 3.9 eV. Sorted afterwards, those with a face that is said to be made neutral by a partly filled plane, or with a warning of a field, did no better than predicting no change, and those with a gap of over 6 eV were about 1.2 eV off. The work and the dipole are unchecked. About a fifth of the library was added after this comparison: most of its magnets, ordered alloys and semimetals, every crystal of over 24 atoms, and those with Pr, Nd or a noble gas.", "properties": {"valence offset": {"bar": "missed, with a mean error in a change of 0.92 eV, against a bar of 0.35 and 1.76 for predicting no change", "least_change_taken_as_resolved": "0.95 eV"}, "conduction offset": {"bar": "missed, with a mean error in a change of 0.70 eV, against a bar of 0.35 and 1.42 for predicting no change", "least_change_taken_as_resolved": "0.95 eV"}}}, "known_limit": "Our DFT code often warns that a k-mesh, which is shifted off Γ, lacks the crystal's symmetry. For 107 bulk crystals with that warning, the HSE06 gaps were within 0.1 eV of VASP's. Its effect on the slabs is untested.", "warnings": ["Nothing tests how far the two crystals would react in time, or whether this interface could be grown. Other faces, endings or oxygen contents can give very different values."], "substrate": {"formula": "CuGaO2", "space_group": "R-3m", "lattice_lengths_A": [2.96, 2.96, 17.18], "face": "(01-12)", "cells_in_the_ending": 1, "outer_planes_before_relaxing": "O, CuGa at 0.5 Å, O at 1.1 Å, O at 2.5 Å", "on_the_relaxed_bare_face": "each element's outermost atom lies at a depth of 0.0 Å for O, 0.6 Å for Cu and 0.6 Å for Ga", "hse06_gap_eV": 2.44, "r2scan_rvv10_gap_without_spin_orbit_coupling_eV": 1.27, "spin_orbit_coupling_included": true, "bare_ionisation_energy_eV": 5.92, "bare_electron_affinity_eV": 3.48}, "film": {"formula": "Ba3P4", "space_group": "Fdd2", "lattice_lengths_A": [14.824, 18.217, 6.184], "face": "(110)", "cells_in_the_ending": 1, "outer_planes_before_relaxing": "P, Ba₂ at 0.7 Å, P₃ at 1.8 Å, Ba₂ at 2.6 Å", "on_the_relaxed_bare_face": "each element's outermost atom lies at a depth of 0.0 Å for P and 0.7 Å for Ba", "note": "The lattice lengths are the unstrained crystal's, and the bare levels the strained film's.", "hse06_gap_eV": 1.07, "r2scan_rvv10_gap_without_spin_orbit_coupling_eV": 0.64, "spin_orbit_coupling_included": true, "bare_ionisation_energy_eV": 3.41, "bare_electron_affinity_eV": 2.34}, "fit": "1 cell of Ba₃P₄(110) on 4 of CuGaO₂(01-12), with [001] along [01-1-1], in 70.8 Å² and 200 atoms; the film is strained by +0.8% and −3.4% in the plane and +1.0% along its normal", "values": {"valence_offset_eV": 1.24, "conduction_offset_eV": -0.13, "work_of_separation_J_per_m2": 0.83, "shortest_distance_across_A": 2.45, "interface_dipole_eV": -1.27, "alignment": "between types I and II, as the two conduction edges are nearly level"}, "standard_errors": {}, "definitions": {"valence_offset_eV": "The film's valence edge less the substrate's.", "conduction_offset_eV": "The film's conduction edge less the substrate's.", "work_of_separation_J_per_m2": "The energy to part the interface into two relaxed slabs, with the film still strained.", "shortest_distance_across_A": "The shortest distance between an atom of the substrate and one of the film.", "interface_dipole_eV": "How far joining raises the film's levels against the substrate's, from where a common vacuum level puts them."}, "search": ["the learned potential PET-MAD, with D3's dispersion, relaxed 32 placings, and has a work of separation of 0.85 J/m² for this one", "CuGaO₂ ends, before relaxing and in one cell of its face, in O, CuGa at 0.5 Å, O at 1.1 Å, O at 2.5 Å", "Ba₃P₄ ends, before relaxing and in one cell of its face, in P, Ba₂ at 0.7 Å, P₃ at 1.8 Å, Ba₂ at 2.6 Å"], "other_endings": [], "bonding": "shortest distance across 2.45 Å (P–Cu, the film's atom first); contacts within 1.17 times their covalent radii and 0.7 Å of both atoms' shortest: P–Cu 2.8 per nm² at 2.45–2.50 Å, P–Ga 1.4 per nm² at 2.67 Å, Ba–O 5.7 per nm² at 2.71–2.99 Å, Ba–Cu 5.7 per nm² at 3.06–3.24 Å", "structure": {"cell_A": [[0.0, 5.976, 0.0], [-11.84, 0.0, 0.0], [0.0, 0.0, 57.6]], "symbols": "O Cu Ga O O Cu Ga O O Cu Ga O O Cu Ga O O Cu Ga O O Cu Ga O O Cu Ga O O Cu Ga O O Cu Ga O O Cu Ga O O Cu Ga O O Cu Ga O O Cu Ga O O Cu Ga O O Cu Ga O O Cu Ga O O Cu Ga O O Cu Ga O O Cu Ga O O Cu Ga O O Cu Ga O O Cu Ga O O Cu Ga O O Cu Ga O O Cu Ga O O Cu Ga O O Cu Ga O O Cu Ga O O Cu Ga O O Cu Ga O O Cu Ga O O Cu Ga O O Cu Ga O O Cu Ga O O Cu Ga O O Cu Ga O P Ba Ba P P P Ba Ba P P P Ba Ba P P Ba Ba P P P Ba Ba P P P Ba Ba P P Ba Ba P P P Ba Ba P P P Ba Ba P P Ba Ba P P P Ba Ba P P P Ba Ba P", "substrate_atoms": 144, "positions_from_the_learned_potential_A": [[-8.88, 1.85, 6.57], [-8.88, 0.08, 7.14], [-7.4, 2.86, 7.15], [-5.92, 4.23, 7.52], [-7.4, 2.61, 9.07], [-7.4, 0.84, 9.57], [-8.88, 3.85, 9.5], [-7.4, 5.04, 10.04], [-8.88, 3.35, 11.44], [-8.88, 1.58, 11.97], [-7.4, 4.57, 11.97], [-5.92, 5.78, 12.5], [-7.4, 4.09, 13.9], [-7.4, 2.31, 14.43], [-8.88, 5.3, 14.43], [-7.4, 0.54, 14.96], [-8.88, 4.82, 16.36], [-8.88, 3.04, 16.88], [-7.4, 0.06, 16.88], [-5.92, 1.27, 17.41], [-7.4, 5.55, 18.81], [-7.4, 3.78, 19.34], [-8.88, 0.79, 19.34], [-7.4, 2.0, 19.87], [-8.88, 0.31, 21.27], [-8.88, 4.51, 21.8], [-7.4, 1.52, 21.8], [-5.91, 2.73, 22.33], [-7.39, 1.04, 23.72], [-7.39, 5.25, 24.23], [-8.89, 2.25, 24.26], [-7.38, 3.47, 24.74], [-8.82, 1.73, 26.14], [-9.03, 5.86, 26.64], [-7.39, 3.03, 26.63], [-5.93, 4.21, 27.21], [-5.92, 1.85, 6.57], [-5.92, 0.08, 7.14], [-4.44, 2.86, 7.15], [-2.96, 4.23, 7.52], [-4.44, 2.61, 9.07], [-4.44, 0.84, 9.57], [-5.92, 3.85, 9.5], [-4.44, 5.04, 10.04], [-5.92, 3.35, 11.44], [-5.92, 1.58, 11.97], [-4.44, 4.57, 11.97], [-2.96, 5.78, 12.5], [-4.44, 4.09, 13.9], [-4.44, 2.31, 14.43], [-5.92, 5.3, 14.43], [-4.44, 0.54, 14.96], [-5.92, 4.82, 16.36], [-5.92, 3.04, 16.88], [-4.44, 0.06, 16.88], [-2.96, 1.27, 17.41], [-4.44, 5.55, 18.81], [-4.44, 3.78, 19.34], [-5.92, 0.79, 19.34], [-4.44, 2.0, 19.87], [-5.92, 0.31, 21.27], [-5.92, 4.51, 21.8], [-4.44, 1.52, 21.8], [-2.96, 2.73, 22.33], [-4.44, 1.05, 23.74], [-4.43, 5.24, 24.22], [-5.92, 2.25, 24.24], [-4.43, 3.47, 24.75], [-5.88, 1.8, 26.23], [-5.82, 5.94, 26.5], [-4.44, 3.15, 26.67], [-2.97, 4.22, 27.31], [-2.96, 1.85, 6.57], [-2.96, 0.08, 7.14], [-1.48, 2.86, 7.15], [-11.84, 4.23, 7.52], [-1.48, 2.61, 9.07], [-1.48, 0.84, 9.57], [-2.96, 3.85, 9.5], [-1.48, 5.04, 10.04], [-2.96, 3.35, 11.44], [-2.96, 1.58, 11.97], [-1.48, 4.57, 11.97], [-0.0, 5.78, 12.5], [-1.48, 4.09, 13.9], [-1.48, 2.31, 14.43], [-2.96, 5.3, 14.43], [-1.48, 0.54, 14.96], [-2.96, 4.82, 16.36], [-2.96, 3.04, 16.88], [-1.48, 0.06, 16.88], [-0.0, 1.27, 17.41], [-1.48, 5.55, 18.81], [-1.48, 3.78, 19.34], [-2.96, 0.79, 19.34], [-1.48, 2.0, 19.87], [-2.96, 0.31, 21.27], [-2.96, 4.51, 21.8], [-1.48, 1.52, 21.8], [-11.83, 2.73, 22.35], [-1.49, 1.06, 23.73], [-1.51, 5.26, 24.21], [-2.96, 2.25, 24.24], [-1.51, 3.49, 24.72], [-2.97, 1.84, 26.3], [-3.13, 5.92, 26.42], [-1.49, 3.17, 26.6], [-0.05, 4.1, 27.34], [-0.0, 1.85, 6.57], [-11.84, 0.08, 7.14], [-10.36, 2.86, 7.15], [-8.88, 4.23, 7.52], [-10.36, 2.61, 9.07], [-10.36, 0.84, 9.57], [-0.0, 3.85, 9.5], [-10.36, 5.04, 10.04], [-11.84, 3.35, 11.44], [0.0, 1.58, 11.97], [-10.36, 4.57, 11.97], [-8.88, 5.78, 12.5], [-10.36, 4.09, 13.9], [-10.36, 2.31, 14.43], [0.0, 5.3, 14.43], [-10.36, 0.54, 14.96], [-11.84, 4.82, 16.36], [0.0, 3.04, 16.88], [-10.36, 0.06, 16.88], [-8.88, 1.27, 17.41], [-10.36, 5.55, 18.81], [-10.36, 3.78, 19.34], [0.0, 0.79, 19.34], [-10.36, 2.0, 19.87], [-11.84, 0.31, 21.27], [0.0, 4.51, 21.8], [-10.36, 1.52, 21.8], [-8.89, 2.73, 22.35], [-10.36, 1.02, 23.73], [-10.36, 5.22, 24.3], [-11.82, 2.25, 24.27], [-10.37, 3.45, 24.84], [-0.08, 1.77, 26.17], [-11.61, 5.89, 26.63], [-10.38, 2.96, 26.85], [-8.83, 4.04, 27.32], [-7.31, 3.79, 51.03], [-4.29, 3.92, 50.29], [-10.06, 2.54, 50.33], [-6.97, 2.48, 49.33], [-11.12, 5.4, 49.36], [-1.1, 4.12, 49.42], [-1.56, 1.09, 48.1], [-7.73, 5.53, 48.47], [-2.55, 4.08, 47.59], [-4.26, 5.51, 47.63], [-8.37, 2.57, 47.45], [-5.27, 2.5, 46.48], [-11.21, 4.0, 46.43], [-8.02, 3.97, 45.75], [-0.18, 0.96, 45.25], [-8.82, 1.01, 44.59], [-2.98, 5.47, 44.5], [-11.69, 5.58, 43.54], [-3.93, 2.45, 43.5], [-5.69, 1.09, 43.47], [-6.43, 4.08, 42.58], [-0.48, 2.59, 42.59], [-7.23, 1.1, 41.73], [-8.97, 2.46, 41.7], [-1.24, 5.58, 41.65], [-9.94, 5.49, 40.68], [-4.1, 1.0, 40.6], [-0.89, 0.98, 39.95], [-4.9, 3.95, 39.44], [-1.69, 4.0, 38.79], [-7.69, 2.48, 38.7], [-4.57, 2.59, 37.73], [-8.65, 5.44, 37.69], [-10.4, 4.08, 37.66], [-11.15, 1.09, 36.77], [-5.2, 5.58, 36.78], [-0.1, 4.09, 35.92], [-1.85, 5.45, 35.89], [-5.95, 2.59, 35.84], [-2.82, 2.5, 34.88], [-8.82, 3.98, 34.79], [-5.61, 3.97, 34.14], [-9.61, 1.04, 33.7], [-6.4, 0.99, 32.99], [-0.55, 5.51, 32.94], [-9.26, 5.59, 32.05], [-1.54, 2.49, 31.67], [-3.26, 1.05, 31.79], [-4.21, 3.99, 31.14], [-9.98, 2.59, 30.94], [-4.72, 1.06, 29.99], [-6.57, 2.27, 30.11], [-10.6, 5.58, 30.26], [-7.44, 5.3, 29.27], [-1.61, 0.18, 29.09], [-10.27, 0.81, 28.48]], "relaxed_positions_A": [[-8.88, 1.85, 6.57], [-8.88, 0.08, 7.14], [-7.4, 2.86, 7.15], [-5.92, 4.23, 7.52], [-7.4, 2.61, 9.07], [-7.4, 0.84, 9.57], [-8.88, 3.85, 9.5], [-7.4, 5.04, 10.04], [-8.88, 3.35, 11.44], [-8.88, 1.58, 11.97], [-7.4, 4.57, 11.97], [-5.92, 5.78, 12.5], [-7.4, 4.09, 13.9], [-7.4, 2.31, 14.43], [-8.88, 5.3, 14.43], [-7.4, 0.54, 14.96], [-8.88, 4.82, 16.36], [-8.88, 3.04, 16.88], [-7.4, 0.06, 16.88], [-5.92, 1.27, 17.41], [-7.4, 5.55, 18.81], [-7.4, 3.78, 19.34], [-8.88, 0.79, 19.34], [-7.4, 2.0, 19.87], [-8.88, 0.31, 21.27], [-8.88, 4.51, 21.8], [-7.4, 1.52, 21.8], [-5.91, 2.74, 22.31], [-7.39, 1.05, 23.71], [-7.41, 5.26, 24.26], [-8.9, 2.26, 24.27], [-7.38, 3.48, 24.73], [-8.82, 1.73, 26.12], [-9.0, 5.86, 26.61], [-7.4, 3.02, 26.64], [-5.93, 4.21, 27.18], [-5.92, 1.85, 6.57], [-5.92, 0.08, 7.14], [-4.44, 2.86, 7.15], [-2.96, 4.23, 7.52], [-4.44, 2.61, 9.07], [-4.44, 0.84, 9.57], [-5.92, 3.85, 9.5], [-4.44, 5.04, 10.04], [-5.92, 3.35, 11.44], [-5.92, 1.58, 11.97], [-4.44, 4.57, 11.97], [-2.96, 5.78, 12.5], [-4.44, 4.09, 13.9], [-4.44, 2.31, 14.43], [-5.92, 5.3, 14.43], [-4.44, 0.54, 14.96], [-5.92, 4.82, 16.36], [-5.92, 3.04, 16.88], [-4.44, 0.06, 16.88], [-2.96, 1.27, 17.41], [-4.44, 5.55, 18.81], [-4.44, 3.78, 19.34], [-5.92, 0.79, 19.34], [-4.44, 2.0, 19.87], [-5.92, 0.31, 21.27], [-5.92, 4.51, 21.8], [-4.44, 1.52, 21.8], [-2.97, 2.74, 22.31], [-4.44, 1.06, 23.73], [-4.44, 5.25, 24.2], [-5.93, 2.26, 24.24], [-4.43, 3.48, 24.73], [-5.88, 1.8, 26.21], [-5.86, 5.94, 26.5], [-4.45, 3.14, 26.66], [-2.97, 4.22, 27.26], [-2.96, 1.85, 6.57], [-2.96, 0.08, 7.14], [-1.48, 2.86, 7.15], [-11.84, 4.23, 7.52], [-1.48, 2.61, 9.07], [-1.48, 0.84, 9.57], [-2.96, 3.85, 9.5], [-1.48, 5.04, 10.04], [-2.96, 3.35, 11.44], [-2.96, 1.58, 11.97], [-1.48, 4.57, 11.97], [0.0, 5.78, 12.5], [-1.48, 4.09, 13.9], [-1.48, 2.31, 14.43], [-2.96, 5.3, 14.43], [-1.48, 0.54, 14.96], [-2.96, 4.82, 16.36], [-2.96, 3.04, 16.88], [-1.48, 0.06, 16.88], [0.0, 1.27, 17.41], [-1.48, 5.55, 18.81], [-1.48, 3.78, 19.34], [-2.96, 0.79, 19.34], [-1.48, 2.0, 19.87], [-2.96, 0.31, 21.27], [-2.96, 4.51, 21.8], [-1.48, 1.52, 21.8], [-11.84, 2.74, 22.33], [-1.49, 1.07, 23.72], [-1.48, 5.28, 24.23], [-2.96, 2.27, 24.23], [-1.5, 3.5, 24.7], [-2.98, 1.83, 26.25], [-3.08, 5.94, 26.46], [-1.49, 3.14, 26.58], [-0.07, 4.11, 27.31], [-0.0, 1.85, 6.57], [-11.84, 0.08, 7.14], [-10.36, 2.86, 7.15], [-8.88, 4.23, 7.52], [-10.36, 2.61, 9.07], [-10.36, 0.84, 9.57], [-0.0, 3.85, 9.5], [-10.36, 5.04, 10.04], [-11.84, 3.35, 11.44], [0.0, 1.58, 11.97], [-10.36, 4.57, 11.97], [-8.88, 5.78, 12.5], [-10.36, 4.09, 13.9], [-10.36, 2.31, 14.43], [0.0, 5.3, 14.43], [-10.36, 0.54, 14.96], [-11.84, 4.82, 16.36], [0.0, 3.04, 16.88], [-10.36, 0.06, 16.88], [-8.88, 1.27, 17.41], [-10.36, 5.55, 18.81], [-10.36, 3.78, 19.34], [0.0, 0.79, 19.34], [-10.36, 2.0, 19.87], [-11.84, 0.31, 21.27], [0.0, 4.51, 21.8], [-10.36, 1.52, 21.8], [-8.89, 2.74, 22.33], [-10.36, 1.02, 23.72], [-10.36, 5.23, 24.29], [-11.82, 2.26, 24.26], [-10.37, 3.46, 24.83], [-0.08, 1.76, 26.14], [-11.68, 5.89, 26.6], [-10.38, 2.93, 26.89], [-8.84, 4.05, 27.29], [-7.27, 3.81, 51.09], [-4.25, 3.93, 50.34], [-10.02, 2.56, 50.38], [-6.93, 2.5, 49.38], [-11.08, 5.42, 49.41], [-1.06, 4.14, 49.48], [-1.52, 1.1, 48.16], [-7.69, 5.55, 48.53], [-2.51, 4.1, 47.65], [-4.22, 5.53, 47.68], [-8.33, 2.59, 47.5], [-5.23, 2.52, 46.53], [-11.17, 4.02, 46.48], [-7.98, 3.99, 45.81], [-0.14, 0.98, 45.3], [-8.78, 1.03, 44.65], [-2.94, 5.49, 44.56], [-11.65, 5.59, 43.59], [-3.89, 2.47, 43.55], [-5.65, 1.11, 43.52], [-6.39, 4.1, 42.63], [-0.44, 2.61, 42.64], [-7.19, 1.12, 41.78], [-8.93, 2.48, 41.75], [-1.2, 5.6, 41.7], [-9.9, 5.51, 40.74], [-4.07, 1.01, 40.65], [-0.85, 1.0, 40.0], [-4.86, 3.96, 39.49], [-1.65, 4.01, 38.84], [-7.65, 2.5, 38.75], [-4.53, 2.61, 37.78], [-8.61, 5.45, 37.74], [-10.36, 4.1, 37.72], [-11.11, 1.11, 36.83], [-5.16, 5.6, 36.84], [-0.06, 4.11, 35.97], [-1.81, 5.46, 35.94], [-5.92, 2.61, 35.9], [-2.78, 2.52, 34.93], [-8.78, 4.0, 34.84], [-5.57, 3.99, 34.19], [-9.56, 1.04, 33.75], [-6.39, 1.04, 32.99], [-0.53, 5.56, 32.99], [-9.21, 5.59, 32.1], [-1.55, 2.51, 31.67], [-3.25, 1.07, 31.76], [-4.24, 4.01, 31.18], [-10.01, 2.59, 30.98], [-4.68, 1.09, 29.94], [-6.58, 2.27, 30.05], [-10.56, 5.58, 30.32], [-7.47, 5.32, 29.25], [-1.55, -0.04, 29.14], [-10.28, 0.8, 28.48]], "largest_force_eV_per_A": 0.023}, "run_times": ["structure search with the learned potential PET-MAD and D3 (200 atoms): 534 s on 16 vCPUs (AMD EPYC).", "r²SCAN+rVV10 potentials and edges of a bulk crystal in our DFT code, 2 runs (4 to 14 atoms): 4 to 18 s each on 16 vCPUs (AMD EPYC, Intel Xeon).", "HSE06 band edges of a bulk crystal in our DFT code, 2 runs (4 to 14 atoms): 13 to 19 s each on 16 vCPUs (AMD EPYC, Intel Xeon).", "r²SCAN+rVV10 relaxation of a slab in our DFT code, 3 runs (56 to 200 atoms): 98 to 1,636 s each on 16 vCPUs (AMD EPYC, Intel Xeon).", "r²SCAN+rVV10 single point of a slab in our DFT code, 3 runs (56 to 200 atoms): 43 to 664 s each on 16 vCPUs (AMD EPYC, Intel Xeon)."]}